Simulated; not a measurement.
{"material": "F-43m GaSb(110) on P2₁2₁2₁ GeF₂(011)", "family": "junctions of semiconductors and insulators", "design": {"substrate": "GeF2", "film": "GaSb", "fit": 1}, "method": "One abrupt interface between two stoichiometric slabs in vacuum, at 0 K, with the film strained to the substrate. Indices are on the axes of each space group's standard setting. Each crystal was relaxed beforehand in r²SCAN+rVV10 in VASP. The learned potential PET-MAD ranked its faces and endings, and with D3 chose the arrangement, and but for magnetic metals and some other magnets set the film's thinning and inner displacements and each slab's far face, which DFT holds as they are. r²SCAN+rVV10 in our DFT code (PAW, 480 eV, dipole correction) relaxed up to 6 Å on each side of the interface, and the same atoms of each slab alone, for up to three pairs of endings. The values are those of the pair with the highest work of separation less the cost of its two cuts, which is the potential's less what the bare slabs gain in DFT. Band edges are those of the unstrained bulk crystals in HSE06, plus any spin–orbit shift from r²SCAN in VASP, lined up by the atoms' potentials in each slab's middle, and followed to the interface along any field there.", "check_against_measurements": {"summary": "The valence offsets were compared with published measurements on 103 pairs, whatever face was measured, and the conduction offsets on 40, many of them derived from measured gaps. They were 0.91 and 0.93 eV off (root mean square). Half of the valence offsets were within 0.38 eV, but 19 missed by over 1 eV, and the worst by 3.9 eV. Sorted afterwards, those with a face that is said to be made neutral by a partly filled plane, or with a warning of a field, did no better than predicting no change, and those with a gap of over 6 eV were about 1.2 eV off. The work and the dipole are unchecked. About a fifth of the library was added after this comparison: most of its magnets, ordered alloys and semimetals, every crystal of over 24 atoms, and those with Pr, Nd or a noble gas.", "properties": {"valence offset": {"bar": "missed, with a mean error in a change of 0.92 eV, against a bar of 0.35 and 1.76 for predicting no change", "least_change_taken_as_resolved": "0.95 eV"}, "conduction offset": {"bar": "missed, with a mean error in a change of 0.70 eV, against a bar of 0.35 and 1.42 for predicting no change", "least_change_taken_as_resolved": "0.95 eV"}}}, "known_limit": "Our DFT code often warns that a k-mesh, which is shifted off Γ, lacks the crystal's symmetry. For 107 bulk crystals with that warning, the HSE06 gaps were within 0.1 eV of VASP's. Its effect on the slabs is untested.", "warnings": ["Nothing tests how far the two crystals would react in time, or whether this interface could be grown. Other faces, endings or oxygen contents can give very different values."], "caution": "Some of these results are doubtful; see the notes after them.", "substrate": {"formula": "GeF2", "space_group": "P2_12_12_1", "lattice_lengths_A": [4.41, 5.09, 7.952], "face": "(011)", "cells_in_the_ending": 1, "outer_planes_before_relaxing": "GeF, F at 0.4 Å, F₂ at 0.9 Å, Ge at 1.1 Å", "on_the_relaxed_bare_face": "each element's outermost atom lies at a depth of 0.0 Å for Ge and 0.1 Å for F", "hse06_gap_eV": 5.14, "r2scan_rvv10_gap_without_spin_orbit_coupling_eV": 4.42, "spin_orbit_coupling_included": true, "bare_ionisation_energy_eV": 7.37, "bare_electron_affinity_eV": 2.23}, "film": {"formula": "GaSb", "space_group": "F-43m", "lattice_lengths_A": [6.11, 6.11, 6.11], "face": "(110)", "cells_in_the_ending": 1, "outer_planes_before_relaxing": "GaSb, GaSb at 2.2 Å", "on_the_relaxed_bare_face": "each element's outermost atom lies at a depth of 0.0 Å for Sb and 0.8 Å for Ga", "note": "The lattice lengths are the unstrained crystal's, and the bare levels the strained film's.", "hse06_gap_eV": 0.61, "r2scan_rvv10_gap_without_spin_orbit_coupling_eV": 0.49, "spin_orbit_coupling_included": true, "bare_ionisation_energy_eV": 4.63, "bare_electron_affinity_eV": 4.02}, "fit": "3 cells of GaSb(110) on 2 of GeF₂(011), with [1-10] along [100], in 83.3 Å² and 186 atoms; the film is strained by +3.0% and +2.1% in the plane and −1.4% along its normal", "values": {"valence_offset_eV": 2.69, "conduction_offset_eV": -1.84, "work_of_separation_J_per_m2": 0.23, "shortest_distance_across_A": 2.02, "interface_dipole_eV": -0.04, "alignment": "straddling (type I), with the lower conduction edge in GaSb and the higher valence edge in GaSb"}, "standard_errors": {}, "definitions": {"valence_offset_eV": "The film's valence edge less the substrate's.", "conduction_offset_eV": "The film's conduction edge less the substrate's.", "work_of_separation_J_per_m2": "The energy to part the interface into two relaxed slabs, with the film still strained.", "shortest_distance_across_A": "The shortest distance between an atom of the substrate and one of the film.", "interface_dipole_eV": "How far joining raises the film's levels against the substrate's, from where a common vacuum level puts them."}, "search": ["the learned potential PET-MAD, with D3's dispersion, relaxed 32 placings, and has a work of separation of 0.22 J/m² for this one", "GeF₂ ends, before relaxing and in one cell of its face, in GeF, F at 0.4 Å, F₂ at 0.9 Å, Ge at 1.1 Å", "GaSb ends, before relaxing and in one cell of its face, in GaSb, GaSb at 2.2 Å"], "other_endings": [], "bonding": "shortest distance across 2.02 Å (Ga–F, the film's atom first); contacts within 1.17 times their covalent radii and 0.7 Å of both atoms' shortest: Ga–F 1.2 per nm² at 2.02 Å", "structure": {"cell_A": [[4.41, 0.0, 0.0], [0.0, 18.883, 0.0], [0.0, 0.0, 57.6]], "symbols": "Ge F F F F Ge Ge F F F F Ge Ge F F F F Ge Ge F F F F Ge Ge F F F F Ge Ge F F F F Ge Ge F F F F Ge Ge F F F F Ge Ge F F F F Ge Ge F F F F Ge Ge F F F F Ge Ge F F F F Ge Ge F F F F Ge Ge F F F F Ge Ge F F F F Ge Ge F F F F Ge Ge F F F F Ge Ge F F F F Ge Ge F F F F Ge Ge F F F F Ge Ga Sb Ga Sb Ga Sb Ga Sb Ga Sb Ga Sb Ga Sb Ga Sb Ga Sb Ga Sb Ga Sb Ga Sb Ga Sb Ga Sb Ga Sb Ga Sb Ga Sb Ga Sb Ga Sb Ga Sb Ga Sb Ga Sb Ga Sb Ga Sb Ga Sb Ga Sb Ga Sb Ga Sb Ga Sb Ga Sb Ga Sb Ga Sb Ga Sb", "substrate_atoms": 120, "positions_from_the_learned_potential_A": [[1.31, 5.54, 6.61], [0.35, 3.98, 6.65], [1.91, 8.5, 6.82], [0.21, 1.14, 7.14], [4.38, 6.39, 7.54], [3.22, 2.32, 7.51], [1.01, 8.97, 8.27], [2.07, 5.08, 8.42], [2.42, 0.84, 8.68], [4.08, 2.85, 9.1], [2.61, 7.48, 9.4], [3.39, 5.87, 9.64], [1.1, 2.68, 10.75], [0.31, 1.01, 11.03], [1.89, 5.62, 11.19], [0.18, 7.77, 11.54], [4.23, 3.47, 11.81], [3.28, 9.05, 11.85], [1.08, 6.04, 12.85], [2.03, 2.18, 12.89], [2.38, 7.33, 13.16], [4.1, 0.06, 13.51], [2.52, 4.69, 13.64], [3.33, 3.0, 13.93], [1.13, 9.35, 15.06], [0.31, 7.66, 15.35], [1.89, 2.85, 15.48], [0.18, 5.02, 15.83], [4.23, 0.73, 16.1], [3.28, 6.31, 16.14], [1.08, 3.3, 17.14], [2.03, 8.88, 17.18], [2.38, 4.58, 17.45], [4.1, 6.75, 17.79], [2.52, 1.95, 17.92], [3.33, 0.26, 18.22], [1.13, 6.6, 19.35], [0.31, 4.91, 19.64], [1.89, 0.11, 19.77], [0.18, 2.28, 20.11], [4.23, 7.42, 20.39], [3.28, 3.56, 20.43], [1.08, 0.55, 21.42], [2.03, 6.13, 21.46], [2.37, 1.81, 21.74], [4.05, 4.0, 22.07], [2.53, 8.59, 22.23], [3.36, 6.92, 22.47], [1.13, 3.73, 23.65], [0.41, 2.12, 23.94], [1.97, 6.83, 24.31], [0.27, 8.79, 24.74], [4.1, 4.55, 24.75], [3.48, 0.67, 26.06], [1.19, 7.29, 25.92], [1.86, 3.55, 25.78], [2.54, 8.59, 26.24], [3.49, 0.68, 27.99], [2.92, 5.81, 26.72], [3.45, 4.05, 26.58], [1.31, 14.98, 6.61], [0.35, 13.42, 6.65], [1.91, 17.94, 6.82], [0.21, 10.58, 7.14], [4.38, 15.83, 7.54], [3.22, 11.76, 7.51], [1.01, 18.41, 8.27], [2.07, 14.52, 8.42], [2.42, 10.28, 8.68], [4.08, 12.29, 9.1], [2.61, 16.92, 9.4], [3.39, 15.31, 9.64], [1.1, 12.12, 10.75], [0.31, 10.45, 11.03], [1.89, 15.06, 11.19], [0.18, 17.21, 11.54], [4.23, 12.91, 11.81], [3.28, 18.5, 11.85], [1.08, 15.48, 12.85], [2.03, 11.62, 12.89], [2.38, 16.77, 13.16], [4.1, 9.5, 13.51], [2.52, 14.13, 13.64], [3.33, 12.44, 13.93], [1.13, 18.79, 15.06], [0.31, 17.1, 15.35], [1.89, 12.29, 15.48], [0.18, 14.46, 15.83], [4.23, 10.17, 16.1], [3.28, 15.75, 16.14], [1.08, 12.74, 17.14], [2.03, 18.32, 17.18], [2.38, 14.03, 17.45], [4.1, 16.19, 17.79], [2.52, 11.39, 17.92], [3.33, 9.7, 18.22], [1.13, 16.04, 19.35], [0.31, 14.35, 19.64], [1.89, 9.55, 19.77], [0.18, 11.72, 20.11], [4.23, 16.87, 20.39], [3.28, 13.01, 20.43], [1.08, 9.99, 21.42], [2.03, 15.58, 21.46], [2.38, 11.27, 21.73], [4.14, 13.42, 22.13], [2.47, 18.03, 22.35], [3.28, 16.37, 22.59], [1.13, 13.11, 23.57], [0.46, 11.45, 23.72], [1.97, 16.08, 24.19], [0.77, 0.04, 26.08], [4.2, 13.66, 24.93], [3.24, 10.04, 24.93], [1.46, 16.43, 26.08], [2.05, 12.57, 25.98], [3.0, 17.58, 26.13], [4.09, 10.83, 26.32], [2.72, 15.0, 26.62], [3.55, 13.21, 26.73], [3.66, 11.94, 50.23], [1.45, 10.66, 50.99], [1.46, 9.26, 48.71], [3.66, 7.72, 48.62], [3.66, 12.37, 46.5], [1.46, 10.82, 46.52], [1.45, 9.23, 44.37], [3.66, 7.69, 44.37], [3.66, 12.38, 42.24], [1.45, 10.84, 42.24], [1.45, 9.23, 40.12], [3.66, 7.69, 40.11], [3.66, 12.38, 37.99], [1.45, 10.84, 37.99], [1.45, 9.23, 35.86], [3.66, 7.69, 35.86], [3.66, 12.39, 33.72], [1.46, 10.84, 33.73], [1.5, 9.33, 31.52], [3.7, 7.78, 31.66], [3.69, 11.94, 29.93], [1.48, 10.65, 29.21], [3.66, 5.64, 50.23], [1.45, 4.36, 50.99], [1.46, 2.97, 48.71], [3.66, 1.42, 48.62], [3.66, 6.08, 46.5], [1.46, 4.53, 46.52], [1.45, 2.94, 44.37], [3.66, 1.39, 44.37], [3.66, 6.09, 42.24], [1.45, 4.54, 42.24], [1.45, 2.94, 40.12], [3.66, 1.39, 40.11], [3.66, 6.09, 37.99], [1.45, 4.54, 37.99], [1.45, 2.94, 35.86], [3.66, 1.39, 35.86], [3.67, 6.08, 33.73], [1.46, 4.53, 33.73], [1.44, 2.92, 31.57], [3.64, 1.39, 31.6], [3.7, 5.72, 30.06], [1.49, 4.43, 29.38], [3.66, 18.23, 50.23], [1.45, 16.95, 50.99], [1.46, 15.56, 48.71], [3.66, 14.01, 48.62], [3.66, 18.67, 46.5], [1.46, 17.11, 46.52], [1.45, 15.53, 44.37], [3.66, 13.98, 44.37], [3.66, 18.68, 42.24], [1.45, 17.13, 42.24], [1.45, 15.53, 40.12], [3.66, 13.98, 40.11], [3.66, 18.68, 37.99], [1.45, 17.13, 37.99], [1.45, 15.53, 35.86], [3.66, 13.98, 35.86], [3.66, 18.66, 33.72], [1.45, 17.11, 33.71], [1.44, 15.57, 31.49], [3.65, 14.0, 31.59], [3.58, 18.43, 29.67], [1.38, 17.01, 29.29]], "relaxed_positions_A": [[1.31, 5.54, 6.61], [0.35, 3.98, 6.65], [1.91, 8.5, 6.82], [0.21, 1.14, 7.14], [4.38, 6.39, 7.54], [3.22, 2.32, 7.51], [1.01, 8.97, 8.27], [2.07, 5.08, 8.42], [2.42, 0.84, 8.68], [4.08, 2.85, 9.1], [2.61, 7.48, 9.4], [3.39, 5.87, 9.64], [1.1, 2.68, 10.75], [0.31, 1.01, 11.03], [1.89, 5.62, 11.19], [0.18, 7.77, 11.54], [4.23, 3.47, 11.81], [3.28, 9.05, 11.85], [1.08, 6.04, 12.85], [2.03, 2.18, 12.89], [2.38, 7.33, 13.16], [4.1, 0.06, 13.51], [2.52, 4.69, 13.64], [3.33, 3.0, 13.93], [1.13, 9.35, 15.06], [0.31, 7.66, 15.35], [1.89, 2.85, 15.48], [0.18, 5.02, 15.83], [4.23, 0.73, 16.1], [3.28, 6.31, 16.14], [1.08, 3.3, 17.14], [2.03, 8.88, 17.18], [2.38, 4.58, 17.45], [4.1, 6.75, 17.79], [2.52, 1.95, 17.92], [3.33, 0.26, 18.22], [1.13, 6.6, 19.35], [0.31, 4.91, 19.64], [1.89, 0.11, 19.77], [0.18, 2.28, 20.11], [4.23, 7.42, 20.39], [3.28, 3.56, 20.43], [1.08, 0.55, 21.42], [2.03, 6.13, 21.46], [2.38, 1.83, 21.73], [4.05, 4.02, 22.06], [2.53, 8.61, 22.2], [3.36, 6.94, 22.45], [1.16, 3.78, 23.57], [0.42, 2.19, 23.91], [1.96, 6.86, 24.21], [0.4, 8.93, 24.71], [4.14, 4.65, 24.64], [3.43, 0.66, 25.88], [1.29, 7.35, 25.87], [1.88, 3.65, 25.65], [2.66, 8.61, 26.11], [3.42, 0.77, 27.8], [2.97, 5.91, 26.56], [3.48, 4.13, 26.46], [1.31, 14.98, 6.61], [0.35, 13.42, 6.65], [1.91, 17.94, 6.82], [0.21, 10.58, 7.14], [4.38, 15.83, 7.54], [3.22, 11.76, 7.51], [1.01, 18.41, 8.27], [2.07, 14.52, 8.42], [2.42, 10.28, 8.68], [4.08, 12.29, 9.1], [2.61, 16.92, 9.4], [3.39, 15.31, 9.64], [1.1, 12.12, 10.75], [0.31, 10.45, 11.03], [1.89, 15.06, 11.19], [0.18, 17.21, 11.54], [4.23, 12.91, 11.81], [3.28, 18.5, 11.85], [1.08, 15.48, 12.85], [2.03, 11.62, 12.89], [2.38, 16.77, 13.16], [4.1, 9.5, 13.51], [2.52, 14.13, 13.64], [3.33, 12.44, 13.93], [1.13, 18.79, 15.06], [0.31, 17.1, 15.35], [1.89, 12.29, 15.48], [0.18, 14.46, 15.83], [4.23, 10.17, 16.1], [3.28, 15.75, 16.14], [1.08, 12.74, 17.14], [2.03, 18.32, 17.18], [2.38, 14.03, 17.45], [4.1, 16.19, 17.79], [2.52, 11.39, 17.92], [3.33, 9.7, 18.22], [1.13, 16.04, 19.35], [0.31, 14.35, 19.64], [1.89, 9.55, 19.77], [0.18, 11.72, 20.11], [4.23, 16.87, 20.39], [3.28, 13.01, 20.43], [1.08, 9.99, 21.42], [2.03, 15.58, 21.46], [2.38, 11.28, 21.71], [4.1, 13.41, 22.14], [2.44, 18.07, 22.34], [3.24, 16.39, 22.62], [1.1, 13.17, 23.58], [0.5, 11.46, 23.7], [1.96, 16.08, 24.09], [0.72, 0.05, 25.96], [4.11, 13.65, 24.88], [3.31, 10.09, 24.77], [1.41, 16.43, 26.09], [1.94, 12.65, 25.91], [2.95, 17.6, 26.06], [4.01, 10.99, 26.21], [2.72, 15.04, 26.58], [3.48, 13.2, 26.69], [3.65, 12.0, 50.01], [1.44, 10.72, 50.77], [1.45, 9.32, 48.49], [3.66, 7.77, 48.4], [3.66, 12.43, 46.28], [1.45, 10.88, 46.29], [1.45, 9.29, 44.15], [3.65, 7.75, 44.15], [3.65, 12.44, 42.02], [1.45, 10.89, 42.02], [1.45, 9.29, 39.89], [3.65, 7.75, 39.89], [3.65, 12.44, 37.76], [1.45, 10.89, 37.76], [1.45, 9.29, 35.63], [3.65, 7.75, 35.63], [3.65, 12.45, 33.5], [1.45, 10.91, 33.51], [1.49, 9.38, 31.33], [3.7, 7.84, 31.43], [3.69, 12.0, 29.66], [1.48, 10.66, 28.99], [3.65, 5.7, 50.01], [1.44, 4.42, 50.77], [1.45, 3.03, 48.49], [3.66, 1.48, 48.4], [3.66, 6.14, 46.28], [1.45, 4.58, 46.29], [1.45, 3.0, 44.15], [3.65, 1.45, 44.15], [3.65, 6.14, 42.02], [1.45, 4.6, 42.02], [1.45, 3.0, 39.89], [3.65, 1.45, 39.89], [3.65, 6.14, 37.76], [1.45, 4.6, 37.76], [1.45, 3.0, 35.63], [3.65, 1.45, 35.63], [3.66, 6.14, 33.52], [1.45, 4.59, 33.5], [1.43, 2.98, 31.38], [3.63, 1.45, 31.39], [3.69, 5.77, 29.84], [1.49, 4.46, 29.17], [3.65, 18.29, 50.01], [1.44, 17.01, 50.77], [1.45, 15.62, 48.49], [3.66, 14.07, 48.4], [3.66, 18.73, 46.28], [1.45, 17.17, 46.29], [1.45, 15.59, 44.15], [3.65, 14.04, 44.15], [3.65, 18.73, 42.02], [1.45, 17.19, 42.02], [1.45, 15.59, 39.89], [3.65, 14.04, 39.89], [3.65, 18.73, 37.76], [1.45, 17.19, 37.76], [1.45, 15.59, 35.63], [3.65, 14.04, 35.63], [3.65, 18.71, 33.51], [1.44, 17.16, 33.48], [1.41, 15.6, 31.29], [3.63, 14.05, 31.33], [3.55, 18.53, 29.47], [1.35, 17.1, 29.1]], "largest_force_eV_per_A": 0.072}, "notes_on_the_results": {"warnings": ["The joined cell has rearranged, moving an atom of F in GeF₂ by 1.7 Å, and another search could end elsewhere."]}, "run_times": ["structure search with the learned potential PET-MAD and D3 (186 atoms): 488 s on 16 vCPUs (Intel Xeon).", "r²SCAN+rVV10 potentials and edges of a bulk crystal in our DFT code, 2 runs (2 to 12 atoms): 4 to 6 s each on 16 vCPUs (AMD EPYC).", "HSE06 band edges of a bulk crystal in our DFT code, 2 runs (2 to 12 atoms): 8 to 11 s each on 16 vCPUs (AMD EPYC).", "r²SCAN+rVV10 relaxation of a slab in our DFT code, 4 runs (66 to 186 atoms): 53 to 2,824 s each on 16 vCPUs (AMD EPYC).", "r²SCAN+rVV10 single point of a slab in our DFT code (186 atoms): 252 s on 60 vCPUs (AMD EPYC).", "r²SCAN+rVV10 single point of a slab in our DFT code, 2 runs (66 to 120 atoms): 93 to 96 s each on 16 vCPUs (AMD EPYC, Intel Xeon)."]}